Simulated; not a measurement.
{"formula": "BaYGa3O7", "space_group": "Cmm2", "property": "phonon spectrum", "method": {"name": "harmonic phonons by finite displacements in r²SCAN", "program": "Our DFT code for the forces and phonopy 4.13 for the interpolation, with our own scripts for the force constants and sums", "known_error": "In our tests of r²SCAN, 11 of 136 crystals with a measured structure had an imaginary mode, and in 7 crystals whose lowest mode was at 20i to 73i cm⁻¹, VASP's lay within 9 cm⁻¹ of it."}, "notes": ["The force constants are from frozen waves at 6 distinct wavevectors, on a superlattice that is at least 10 Å across.", "The LO–TO splitting is from Born charges and ε∞ found by perturbation theory in our DFT code with r²SCAN.", "The optical frequencies at Γ are without the shift of the longitudinal modes.", "The zone's boundary is listed only where a wave doubles the cell.", "The dispersion's lines are in the reciprocal axes of the conventional cell, and run from Γ up to the wave that doubles the primitive cell. A point with * is interpolated, which is least sure for the lowest branches, and can make a real mode imaginary. At ζ = 0 the longitudinal modes have their shift for that direction.", "A negative frequency is an imaginary one.", "Wavevectors q are in the reciprocal axes of the conventional cell.", "The remaining notes are on the crystal's structure and ground state.", "The gap in r²SCAN is typically 20 to 30% too narrow, by our tests."], "caution": "Some of these results are doubtful; see the notes after them.", "structure": {"cell": {"a": 11.159, "b": 11.625, "c": 5.322}, "sites": [["Ba", "4e", 0, 0.1613, 0], ["Y", "4d", 0.3436, 0, 0.0292], ["Ga", "4c", 0.25, 0.25, 0.4861], ["Ga", "4d", 0.1563, 0, 0.4761], ["Ga", "4e", 0, 0.3638, 0.5378], ["O", "2a", 0, 0, 0.3738], ["O", "2b", 0, 0.5, 0.7247], ["O", "4d", 0.1741, 0, 0.8101], ["O", "4e", 0, 0.3814, 0.1981], ["O", "8f", 0.1265, 0.2913, 0.6898], ["O", "8f", 0.2252, 0.1199, 0.2887]], "relaxed_in": "r²SCAN", "starting_structure": "a guess, made by putting other elements into a known structure and scaling its cell"}, "values": {"has_imaginary_modes": true, "most_imaginary_frequency_cm-1": -63, "most_imaginary_at": "q = (1, 0, 1/2)", "highest_frequency_cm-1": 828, "optical_frequencies_at_gamma_cm-1": [4, 22, 74, 75, 90, 99, 101, 105, 119, 122, 123, 142, 143, 145, 153, 160, 168, 172, 172, 178, 184, 202, 206, 206, 208, 222, 224, 226, 227, 248, 252, 262, 266, 268, 279, 282, 300, 315, 320, 322, 322, 362, 378, 408, 431, 436, 488, 494, 495, 505, 517, 523, 524, 524, 545, 588, 626, 637, 646, 649, 651, 686, 697, 710, 717, 762, 780, 790, 812], "highest_longitudinal_frequency_at_gamma_cm-1": 828, "frequencies_at_zone_boundary_cm-1": {"q = (1, 0, 1/2)": [-63, -32, 70, 74, 78, 87, 87, 94, 96, 111, 112, 116, 124, 126, 130, 145, 150, 153, 157, 163, 165, 172, 178, 184, 188, 190, 192, 197, 208, 211, 219, 232, 242, 242, 247, 254, 277, 285, 293, 314, 321, 328, 333, 350, 360, 366, 377, 397, 434, 488, 497, 501, 512, 512, 546, 552, 552, 564, 588, 623, 639, 658, 664, 672, 685, 696, 714, 750, 758, 764, 790, 811], "q = (1/2, 1/2, 1/2)": [-36, 52, 68, 71, 74, 76, 89, 91, 102, 108, 109, 110, 122, 125, 126, 140, 143, 147, 155, 163, 170, 175, 175, 185, 188, 188, 193, 209, 216, 218, 223, 224, 227, 234, 258, 266, 273, 291, 301, 314, 314, 328, 329, 348, 350, 358, 388, 399, 436, 491, 491, 507, 518, 519, 528, 532, 563, 569, 610, 612, 625, 659, 663, 672, 672, 719, 732, 732, 743, 780, 786, 811], "q = (1/2, 1/2, 0)": [-26, 37, 50, 62, 63, 76, 84, 88, 88, 106, 121, 123, 123, 129, 133, 136, 140, 147, 150, 166, 170, 172, 181, 187, 195, 196, 205, 207, 215, 219, 223, 228, 238, 246, 267, 269, 273, 293, 303, 305, 313, 323, 335, 351, 391, 399, 406, 426, 439, 490, 492, 494, 514, 516, 519, 525, 538, 540, 614, 614, 630, 646, 662, 665, 696, 711, 713, 739, 748, 787, 789, 820], "q = (1, 0, 0)": [35, 45, 55, 68, 71, 79, 79, 84, 92, 93, 100, 109, 111, 120, 135, 144, 151, 157, 167, 170, 175, 180, 183, 186, 191, 194, 196, 199, 208, 214, 216, 218, 236, 245, 267, 273, 278, 292, 304, 306, 318, 325, 329, 351, 380, 407, 413, 423, 440, 486, 495, 496, 513, 519, 523, 524, 535, 544, 588, 621, 637, 647, 665, 685, 698, 708, 709, 715, 764, 782, 792, 817], "q = (0, 0, 1/2)": [38, 55, 57, 67, 71, 73, 80, 80, 94, 104, 111, 113, 114, 118, 125, 136, 155, 157, 159, 162, 163, 172, 176, 183, 188, 204, 210, 210, 214, 217, 218, 226, 237, 244, 264, 265, 268, 270, 292, 309, 318, 320, 325, 345, 358, 367, 391, 393, 436, 489, 494, 516, 516, 523, 525, 528, 543, 582, 590, 624, 637, 648, 657, 675, 686, 697, 714, 756, 756, 774, 789, 809]}, "dispersion_cm-1": {"(ζ, 0, 0)": {"ζ = 0": [0, 0, 0, 4, 23, 74, 75, 90, 99, 105, 106, 119, 123, 126, 142, 143, 145, 153, 163, 168, 172, 172, 178, 184, 202, 205, 206, 208, 222, 226, 227, 227, 248, 252, 262, 266, 279, 282, 293, 300, 320, 321, 322, 362, 378, 406, 408, 436, 449, 488, 494, 495, 509, 517, 524, 524, 527, 545, 587, 626, 637, 646, 651, 662, 697, 706, 717, 740, 762, 780, 790, 828], "ζ = 1/4*": [-5, 22, 23, 29, 48, 72, 75, 92, 97, 104, 105, 118, 123, 129, 134, 142, 150, 150, 160, 169, 171, 175, 180, 184, 198, 201, 206, 210, 219, 223, 224, 227, 244, 257, 262, 269, 273, 294, 294, 302, 310, 319, 332, 360, 379, 406, 410, 433, 448, 488, 494, 495, 510, 516, 523, 526, 528, 544, 588, 625, 637, 646, 654, 663, 696, 708, 716, 743, 755, 784, 789, 827], "ζ = 1/2*": [11, 39, 43, 47, 69, 76, 84, 92, 94, 102, 105, 114, 114, 126, 135, 137, 146, 148, 162, 166, 174, 177, 182, 186, 187, 197, 204, 208, 214, 222, 223, 224, 234, 258, 263, 270, 273, 296, 297, 306, 315, 317, 340, 351, 379, 405, 413, 427, 445, 487, 494, 495, 513, 514, 523, 528, 530, 543, 588, 623, 638, 646, 662, 664, 696, 711, 714, 740, 750, 787, 788, 824], "ζ = 1": [35, 45, 55, 68, 71, 79, 79, 84, 92, 93, 100, 109, 111, 120, 135, 144, 151, 157, 167, 170, 175, 180, 183, 186, 191, 194, 196, 199, 208, 214, 216, 218, 236, 245, 267, 273, 278, 292, 304, 306, 318, 325, 329, 351, 380, 407, 413, 423, 440, 486, 495, 496, 513, 519, 523, 524, 535, 544, 588, 621, 637, 647, 665, 685, 698, 708, 709, 715, 764, 782, 792, 817]}, "(0, ζ, 0)": {"ζ = 0": [0, 0, 0, 4, 23, 75, 77, 99, 101, 105, 110, 120, 122, 123, 142, 143, 145, 153, 160, 168, 172, 173, 180, 184, 202, 206, 206, 216, 224, 225, 226, 230, 248, 252, 262, 266, 268, 282, 300, 315, 320, 322, 323, 362, 362, 384, 408, 431, 436, 488, 494, 495, 505, 517, 523, 524, 537, 545, 613, 630, 637, 646, 649, 686, 697, 707, 710, 717, 762, 781, 790, 812], "ζ = 5/12*": [-38, 26, 37, 50, 60, 79, 84, 85, 100, 102, 112, 114, 121, 128, 132, 133, 147, 159, 162, 167, 170, 176, 177, 189, 198, 200, 207, 214, 214, 222, 226, 228, 232, 251, 252, 267, 274, 299, 305, 310, 313, 319, 337, 343, 377, 394, 409, 431, 434, 491, 491, 494, 511, 518, 521, 522, 540, 542, 617, 617, 631, 646, 659, 685, 697, 707, 709, 716, 763, 781, 791, 814], "ζ = 1/2*": [-37, 31, 43, 54, 68, 78, 85, 86, 99, 100, 110, 112, 123, 124, 127, 138, 148, 159, 162, 166, 171, 178, 178, 189, 197, 198, 207, 211, 212, 221, 225, 227, 229, 249, 253, 268, 276, 300, 306, 307, 315, 320, 340, 340, 378, 398, 409, 429, 435, 489, 492, 494, 512, 518, 521, 522, 541, 541, 611, 618, 632, 646, 660, 685, 697, 707, 709, 716, 763, 781, 792, 815], "ζ = 1": [35, 45, 55, 68, 71, 79, 79, 84, 92, 93, 100, 109, 111, 120, 135, 144, 151, 157, 167, 170, 175, 180, 183, 186, 191, 194, 196, 199, 208, 214, 216, 218, 236, 245, 267, 273, 278, 292, 304, 306, 318, 325, 329, 351, 380, 407, 413, 423, 440, 486, 495, 496, 513, 519, 523, 524, 535, 544, 588, 621, 637, 647, 665, 685, 698, 708, 709, 715, 764, 782, 792, 817]}, "(0, 0, ζ)": {"ζ = 0": [0, 0, 0, 4, 23, 74, 75, 90, 100, 101, 105, 119, 122, 125, 143, 145, 153, 155, 160, 170, 172, 172, 178, 184, 206, 206, 208, 216, 222, 224, 227, 230, 252, 253, 266, 268, 268, 279, 282, 306, 315, 321, 322, 323, 363, 378, 411, 431, 439, 488, 495, 504, 505, 517, 523, 524, 527, 587, 597, 626, 637, 649, 651, 671, 686, 708, 710, 747, 762, 780, 793, 812], "ζ = 1/4*": [27, 35, 44, 53, 71, 74, 76, 83, 94, 100, 106, 120, 121, 122, 127, 140, 155, 155, 158, 162, 165, 166, 178, 193, 194, 202, 206, 210, 218, 221, 227, 230, 241, 254, 265, 269, 272, 280, 285, 300, 315, 318, 323, 342, 360, 363, 401, 415, 437, 489, 494, 511, 512, 521, 523, 526, 535, 589, 590, 625, 637, 649, 654, 672, 686, 702, 712, 752, 759, 777, 791, 811], "ζ = 1/2": [38, 55, 57, 67, 71, 73, 80, 80, 94, 104, 111, 113, 114, 118, 125, 136, 155, 157, 159, 162, 163, 172, 176, 183, 188, 204, 210, 210, 214, 217, 218, 226, 237, 244, 264, 265, 268, 270, 292, 309, 318, 320, 325, 345, 358, 367, 391, 393, 436, 489, 494, 516, 516, 523, 525, 528, 543, 582, 590, 624, 637, 648, 657, 675, 686, 697, 714, 756, 756, 774, 789, 809]}}, "density_of_states": {"bin_width_cm-1": 50, "percent_of_modes": [2, 9, 11, 13, 11, 6, 8, 4, 3, 3, 8, 2, 4, 5, 4, 4, 1], "percent_imaginary": 1.1}, "mean_frequency_cm-1": null, "zero_point_energy_meV_per_atom": null, "vibrational_entropy_J_per_K_mol_atoms": null, "isochoric_heat_capacity_J_per_K_mol_atoms": null}, "ground_state": {"method": "r²SCAN", "program": "our DFT code", "energy_above_hull_meV_per_atom": 34, "magnetic_order": "none"}, "notes_on_the_results": {"notes": ["There are imaginary modes at 3 of the 6 wavevectors that were calculated. The lowest calculated mode is 63i cm⁻¹ at q = (1, 0, 1/2). It has 64% of its kinetic energy on O, 18% on Ga and 17% on Y. O moves furthest. So the crystal would distort at 0 K, unless zero-point motion prevents it. Heat can make such a structure stable, which harmonic phonons can't show.", "The sums over the modes don't count as values, since they need every mode to be real. With every imaginary mode, which is 1.1% of all, taken as a real one of the same size, the sums over the zone give a mean frequency of 339 cm⁻¹, a zero-point energy of 63.1 meV per atom, and at 298 K an entropy of 22.7 and a heat capacity of 19.4 J/(K·mol of atoms). The lowest gap in the spectrum runs from 449 to 486 cm⁻¹."]}, "run_times": {"this_property": ["Our DFT code, r²SCAN single point, 43 runs (24 atoms, 32 k-points): 20 to 27 s each on 4 vCPUs (AMD EPYC), summing to 18 min.", "Our DFT code, r²SCAN single point, 137 runs (48 atoms, 16 k-points): 10 to 28 s each on 16 vCPUs (AMD EPYC), summing to 33 min.", "Our DFT code, r²SCAN DFPT permittivity and Born charges with their ground state (24 atoms, 24 k-points, further k-points of its own for the field's response): 21 s on 16 vCPUs (AMD EPYC).", "phonopy, phonon spectrum and thermal properties from given force constants (24 atoms): 5 s on 4 vCPUs (AMD EPYC).", "phonopy, phonon density of states from given force constants (24 atoms): 2 s on 4 vCPUs (AMD EPYC).", "phonopy, phonon dispersion from given force constants (24 atoms): 2 s on 4 vCPUs (AMD EPYC).", "Together these used 10 vCPU-hours."]}}